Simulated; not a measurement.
{"film": "amorphous In–Zn oxide (In:Zn = 1:2)", "defect": "one H in an oxygen vacancy", "series": "Single H atoms in oxygen vacancies in amorphous In–Zn oxide (In:Zn = 1:2), from site to site", "method": "Plane-wave PAW DFT in our DFT code, at the one k-point (¼, ¼, ¼) and at the film's own fixed lattice. r²SCAN found the structures, with the middle of a smooth cutoff at 330 eV in the searches and then at 540 eV. HSE06, DD-PBE0 and HISS are single points at those structures, at 510 eV. DD-PBE0 has 1/ε∞ = 0.249 of exact exchange, by the film's calculated ε∞, and HISS is a double range-separated hybrid. An even number of electrons was relaxed without spin, and then tested for a lower magnetic state in r²SCAN, but in the hybrids only at saddles with a narrow gap. \"HSE06, relaxed\" is no single point, but has each structure converged again in HSE06. At each charge DFT relaxed starting structures about the site, and for a full shell that stayed there a learned potential proposed more. The lowest form at the site was taken, which needn't be the lowest in the cell. Where hops were searched, it then settled, step by step, into any lower minimum that it reaches with its electrons kept, either over less than 0.2 eV or, if that minimum is no hop away, by a way no higher than its lowest hop. Values are for the settled form unless they say otherwise. Only forms with the H on metal were searched, and a hydroxyl beside trapped electrons may lie lower. Further electrons count as the defect's if a metal within 4.2 Å of the H has a good share of them, so their trap may be a new bond beside it. Some starts at −1 moved metals or an O by 1 to 3 Å to make room for one, and how fast such a form arises is unknown. The learned potential followed up only the first round of those starts, and only where that gave a new or lower form. A hop moves an O or H by over 1.5 Å to another site, or changes what an H is bonded to. It keeps any trapped electrons at every minimum and saddle on its way, and in r²SCAN has a barrier back of at least 0.15 eV. Its barrier is r²SCAN's highest saddle over the start, with no zero-point energy or correction for images. Where it has several, those within 0.1 eV of that one were tested too, and some lower ones, as where its prefactor is large. Its rate adds the waiting time over any of them that lengthens the wait by a quarter or more in some method. An untested one may still be the slowest. A rate is along that one way, and counts no time in any minimum but the start. A hop's end may fall further. A single hop may be undone, so these aren't the activation energies of diffusion. Climbing-image nudged elastic bands (NEBs) ran towards the likeliest neighbouring minima. A saddle was sought at each hump, and any that converged was relaxed down both sides, until saddles, or NEBs with no hump, joined the two ends, or a few rounds had run. The lowest hops found are given, with each sort of end in turn. Rates are from harmonic transition-state theory with quantum modes and no thermal expansion, times Skodje and Truhlar's tunnelling factor for a parabolic barrier. A prefactor is one saddle's rate divided by exp(−barrier/kT), so it includes the zero-point energy, which the barrier leaves out. Every method's rate has r²SCAN's prefactor, in which any other mode within 15 cm⁻¹ of zero counts as 15. The modes are the whole cell's, at the lower cutoff. Structures and charges are r²SCAN's. In, Ga and Zn count as bonded to O within 2.65, 2.35 and 2.5 Å, and to H within 2.45, 2.2 and 2.25. A bond to O is broken or made if it passes that by 0.15 Å on both sides. Coordinates are in Å from the O, the vacant site, the H or the middle of two H.", "film's_making": "The film is modelled by 7 cubic, periodic and stoichiometric cells of 156 atoms, with no surface and no hydrogen of their own. A learned potential cooled each from a melt, at 10 K/ps from 1,900 to 700 K, at no pressure. 1 more of this film's cells was dropped for beginning to crystallise. r²SCAN relaxed the cells to zero pressure, though a cube keeps a shear stress of about 1 GPa, and aged them: it put a vacancy (neutral, and +2) or a proton at each O, or a hydride beside each metal atom, relaxed, undid that and relaxed again, and kept any form that was over 0.04 eV lower with no O–O or metal–metal bond. A wider search can still find lower ones. A sputtered or ALD film isn't made so, and its structure may differ.", "known_errors": "At 34 sites r²SCAN's search was repeated with twice the effort and another seed. Of their 50 lowest barriers, 37 stayed within 0.05 eV. The rest moved by a median of 24%, and three several-fold, mostly as the defect began in another form. At the full cutoff and with opposite finite differences, 12 hops' r²SCAN prefactors moved by 0.08 of a decade (root mean square; 20%), but the harmonic approximation itself wasn't tested. Converged again in cells eight times as large, in r²SCAN at the lower cutoff, 61 barriers moved by 0.10 eV (root mean square; 12% of their mean), and most where the defect rearranges the film widely. Nine more had saddles whose filled level lay over r²SCAN's conduction edge or within 0.3 eV of it, and at least four of those ionised. Even with their electrons kept at the defect, the nine fell by 25% on average (17% in HSE06 at those structures), and two by over 75%. At the same structures, 31 r²SCAN barriers differed in VASP by 0.05 eV (root mean square; 6%). Against the RPA at the same structures, 36 barriers of defects with H were on average 12% lower in r²SCAN, and 7 to 8% in HSE06 and DD-PBE0, while HISS's scattered by 12%. For 24 of bare vacancies, the root mean square difference was 5% in HSE06 and DD-PBE0, 10% in r²SCAN and 14% in HISS.", "lab_check": "We found no measured barrier or rate that is known to be this defect's, so these values are unchecked. Models of films' anneals and transistors' drift that were built on like calculations have missed their tests against measurements.", "cell": {"atoms": "In24 Zn48 O84", "side_Å": 12.44, "film's_density_g/cm³": 6.17}, "site": "cell 3, site 80 (Zn4), an O that was chosen at random, apart from its cell's others", "charges": [{"charge": "+1", "start": {"vacant_O_site_in_the_perfect_film": {"its_metals_(and_how_many_O_each_has)": "Zn at 1.88 Å (4 O), Zn at 1.92 Å (4 O), Zn at 1.94 Å (4 O), Zn at 2.12 Å (6 O)", "Bader_charge_e": -1.27, "electron's_potential_energy_over_the_mean_at_O_eV": 0.1}, "hydrogen_is": "H on metal", "hydrogen": [{"nearest_O_Å": 2.805, "its_metals": "Zn at 1.66 Å (3 O), Zn at 1.82 Å (3 O), Zn at 2.21 Å (3 O)", "Bader_charge_e": -0.45}]}, "search": "36 relaxations at neighbouring places, 17 NEBs and 24 saddles", "ionising": "It can give electrons to the conduction band, as it becomes a hydroxyl. In r²SCAN the lowest such way found has its top 1.78 eV over the start. That is only an upper bound, and has no rate, since the band lies well over its true edge at this k-point.", "hops": [{"hop": "H moves among the metals", "saddles_on_the_way": 1, "H_moves_Å": [2.25], "film's_change": {"furthest_move": "O by 1.12 Å", "move_over_0.5_Å": "2 O and 2 Zn", "bonds_broken": "1 In–O and 1 Zn–O", "bonds_made": "3 Zn–O"}, "saddle": {"its_unstable_mode_moves_most": "H", "hydrogen": [{"nearest_O_Å": 2.443, "its_metals": "Zn at 1.81 Å (4 O), Zn at 2.02 Å (3 O)", "Bader_charge_e": -0.44}], "atoms_within_3.5_Å_of_the_moving_H_xyz": "H 0.00 0.00 0.00; Zn -1.69 -0.65 0.13; Zn 1.88 0.63 -0.35; O -1.63 0.80 -1.63; O 2.29 -1.14 0.26; Zn 1.11 -2.12 1.48; Zn -0.92 2.52 -0.94; O 2.13 2.02 1.03; O -1.82 -1.47 2.13; Zn -0.59 0.45 -3.13; O -0.87 1.87 2.55; In 1.19 1.22 2.86; O 0.99 -0.93 3.07; O -3.30 0.37 0.78; O -0.25 -3.38 0.66", "imaginary_wavenumber_cm⁻¹": 120}, "end": {"hydrogen_is": "H on metal", "hydrogen": [{"nearest_O_Å": 2.568, "its_metals": "Zn at 1.63 Å (4 O), Zn at 1.74 Å (3 O)", "Bader_charge_e": -0.43}]}, "end_over_the_start_eV": {"r²SCAN": 0.91, "HSE06": 0.88, "DD-PBE0": 0.89, "HISS": 0.87, "HSE06, relaxed": 0.88}, "barrier_eV": {"r²SCAN": 1.19, "HSE06": 1.18, "DD-PBE0": 1.19, "HISS": 1.26, "HSE06, relaxed": 1.18}, "barrier's_range_across_methods": {"eV": 0.09, "percent_of_their_mean": 7}, "zero-point_change_eV": -0.05, "rates": {"100 °C": {"prefactor_THz": 24.0, "log10_of_the_rate_per_second": {"r²SCAN": -2.6, "HSE06": -2.6, "DD-PBE0": -2.7, "HISS": -3.7, "HSE06, relaxed": -2.5}, "range_in_decades": 1.2, "H's_rate_over_D's": 1.5}, "250 °C": {"prefactor_THz": 17.0, "log10_of_the_rate_per_second": {"r²SCAN": 1.8, "HSE06": 1.8, "DD-PBE0": 1.8, "HISS": 1.1, "HSE06, relaxed": 1.9}, "range_in_decades": 0.8, "H's_rate_over_D's": 1.3}, "400 °C": {"prefactor_THz": 15.0, "log10_of_the_rate_per_second": {"r²SCAN": 4.3, "HSE06": 4.3, "DD-PBE0": 4.3, "HISS": 3.7, "HSE06, relaxed": 4.4}, "range_in_decades": 0.6, "H's_rate_over_D's": 1.2}}}, {"hop": "from H on metal to a hydroxyl", "saddles_on_the_way": 1, "H_moves_Å": [2.4], "film's_change": {"furthest_move": "Zn by 0.90 Å", "move_over_0.5_Å": "1 Zn and 2 O", "bonds_broken": "2 Zn–O", "bonds_made": "2 Zn–O"}, "saddle": {"its_unstable_mode_moves_most": "H", "hydrogen": [{"nearest_O_Å": 1.396, "next_O_Å": 2.97, "between_those_O_Å": 3.12, "nearest_O's_metals": "Zn at 1.92 Å (3 O), Zn at 2.04 Å (4 O), Zn at 2.15 Å (4 O)", "its_metals": "Zn at 1.79 Å (3 O), Zn at 2.14 Å (3 O), Zn at 2.17 Å (3 O)", "Bader_charge_e": -0.01}], "atoms_within_3.5_Å_of_the_moving_H_xyz": "H 0.00 0.00 0.00; O -1.09 -0.66 -0.56; Zn -0.02 1.77 0.24; Zn 2.08 0.11 0.49; Zn 0.02 -0.48 -2.12; Zn -1.66 -1.80 1.04; Zn -2.78 0.68 -0.58; O -2.00 2.15 0.44; O 0.04 2.76 -1.59; O 2.48 -1.72 1.11; O 1.20 0.71 -3.02; O -2.86 -0.45 1.74; Zn 2.11 2.06 -1.73", "imaginary_wavenumber_cm⁻¹": 1330}, "end": {"hydrogen_is": "a hydroxyl", "hydrogen": [{"nearest_O_Å": 0.968, "next_O_Å": 2.35, "between_those_O_Å": 2.81, "nearest_O's_metals": "Zn at 2.00 Å (3 O), Zn at 2.22 Å (5 O), In at 2.41 Å (6 O)", "Bader_charge_e": 0.54}], "trapped_electrons": {"of_the_highest_filled_level": "Zn with 3 O has 16% (and gains 0.50 e), Zn with 3 O has 14% (and gains 0.42 e), Zn with 3 O has 10% (and gains 0.23 e)", "closest_of_those_metals": "Zn–Zn at 2.65 Å, against 3.39 in the perfect film"}}, "end_over_the_start_eV": {"r²SCAN": 0.48, "HSE06": 0.43, "DD-PBE0": 0.43, "HISS": 0.55, "HSE06, relaxed": 0.42}, "barrier_eV": {"r²SCAN": 1.24, "HSE06": 1.26, "DD-PBE0": 1.27, "HISS": 1.51, "HSE06, relaxed": 1.26}, "barrier's_range_across_methods": {"eV": 0.27, "percent_of_their_mean": 21}, "zero-point_change_eV": -0.08, "rates": {"100 °C": {"prefactor_THz": 490.0, "log10_of_the_rate_per_second": {"r²SCAN": -2.0, "HSE06": -2.4, "DD-PBE0": -2.5, "HISS": -5.7, "HSE06, relaxed": -2.3}, "range_in_decades": 3.7, "H's_rate_over_D's": 4.2}, "250 °C": {"prefactor_THz": 140.0, "log10_of_the_rate_per_second": {"r²SCAN": 2.2, "HSE06": 2.0, "DD-PBE0": 1.9, "HISS": -0.4, "HSE06, relaxed": 2.0}, "range_in_decades": 2.6, "H's_rate_over_D's": 2.2}, "400 °C": {"prefactor_THz": 94.0, "log10_of_the_rate_per_second": {"r²SCAN": 4.7, "HSE06": 4.5, "DD-PBE0": 4.4, "HISS": 2.7, "HSE06, relaxed": 4.5}, "range_in_decades": 2.0, "H's_rate_over_D's": 1.8}}}, {"hop": "from H on metal to a hydroxyl", "saddles_on_the_way": 1, "H_moves_Å": [2.28], "film's_change": {"furthest_move": "O by 0.85 Å", "move_over_0.5_Å": "1 O and 1 Zn", "bonds_broken": "1 In–O and 1 Zn–O"}, "saddle": {"its_unstable_mode_moves_most": "H", "hydrogen": [{"nearest_O_Å": 1.439, "next_O_Å": 2.75, "between_those_O_Å": 3.73, "nearest_O's_metals": "Zn at 1.97 Å (3 O), Zn at 1.97 Å (4 O), Zn at 2.10 Å (4 O)", "its_metals": "Zn at 1.98 Å (3 O), Zn at 2.05 Å (3 O)", "Bader_charge_e": -0.01}], "atoms_within_3.5_Å_of_the_moving_H_xyz": "H 0.00 0.00 0.00; O 0.82 -1.01 0.62; Zn -0.70 0.09 -1.85; Zn 1.93 0.60 0.36; Zn -0.98 2.11 -0.14; O -2.47 -0.53 -1.08; Zn 1.70 -2.41 -0.45; Zn -2.66 -1.29 0.72; O 1.83 1.82 1.86; Zn 0.34 -2.25 2.24; O 2.72 1.24 -1.28; O 2.08 -1.53 -2.26; O 0.32 1.26 -3.18", "imaginary_wavenumber_cm⁻¹": 1425}, "end": {"hydrogen_is": "a hydroxyl", "hydrogen": [{"nearest_O_Å": 0.969, "next_O_Å": 2.75, "between_those_O_Å": 3.0, "nearest_O's_metals": "Zn at 1.99 Å (4 O), Zn at 2.12 Å (4 O), Zn at 2.16 Å (3 O)", "Bader_charge_e": 0.55}], "trapped_electrons": {"of_the_highest_filled_level": "Zn with 3 O has 14% (and gains 0.46 e), Zn with 3 O has 14% (and gains 0.43 e), Zn with 3 O has 10% (and gains 0.26 e)", "closest_of_those_metals": "Zn–Zn at 2.59 Å, against 3.39 in the perfect film"}}, "end_over_the_start_eV": {"r²SCAN": 0.14, "HSE06": 0.1, "DD-PBE0": 0.11, "HISS": 0.27, "HSE06, relaxed": 0.1}, "barrier_eV": {"r²SCAN": 1.47, "HSE06": 1.53, "DD-PBE0": 1.55, "HISS": 1.81, "HSE06, relaxed": 1.53}, "barrier's_range_across_methods": {"eV": 0.34, "percent_of_their_mean": 22}, "zero-point_change_eV": -0.08, "rates": {"100 °C": {"prefactor_THz": 660.0, "log10_of_the_rate_per_second": {"r²SCAN": -5.0, "HSE06": -5.9, "DD-PBE0": -6.1, "HISS": -9.6, "HSE06, relaxed": -5.8}, "range_in_decades": 4.6, "H's_rate_over_D's": 6.2}, "250 °C": {"prefactor_THz": 140.0, "log10_of_the_rate_per_second": {"r²SCAN": 0.0, "HSE06": -0.6, "DD-PBE0": -0.8, "HISS": -3.3, "HSE06, relaxed": -0.6}, "range_in_decades": 3.3, "H's_rate_over_D's": 2.4}, "400 °C": {"prefactor_THz": 86.0, "log10_of_the_rate_per_second": {"r²SCAN": 2.9, "HSE06": 2.4, "DD-PBE0": 2.3, "HISS": 0.4, "HSE06, relaxed": 2.5}, "range_in_decades": 2.6, "H's_rate_over_D's": 1.9}}}]}], "note_on_the_runs": "A run of rough relaxations has up to four, with the time of all and the steps of the longest.", "run_times": ["rough r²SCAN relaxations of a search, in our DFT code, 9 runs (156 atoms): 179 to 480 s each on 8 vCPUs (AMD EPYC).", "rough r²SCAN bands, with their saddles and descents, in our DFT code, 17 runs (156 atoms): 68 to 1,079 s each on 8 vCPUs (AMD EPYC).", "r²SCAN saddle search and single point, in our DFT code, 4 runs (156 atoms): 160 to 221 s each on 8 vCPUs (AMD EPYC).", "single points in HSE06, DD-PBE0, HISS, with the search for lower states, in our DFT code, 6 runs (156 atoms): 36 to 92 s each on one H200.", "HSE06 saddle search and single point, in our DFT code, 3 runs (156 atoms): 22 to 42 s each on one H200.", "r²SCAN relaxation and single point, in our DFT code, 3 runs (156 atoms): 137 to 252 s each on 8 vCPUs (AMD EPYC).", "HSE06 relaxation and single point, in our DFT code, 3 runs (156 atoms): 19 to 33 s each on one H200.", "the whole cell's rough r²SCAN force constants, by finite differences, in our DFT code, 4 runs (156 atoms): 136 to 143 s each on one H200."]}